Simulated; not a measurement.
{"formula": "Sr5Si2P6", "space_group": "Pbam", "property": "orbital make-up of the electronic states", "method": {"name": "r²SCAN+rVV10, with Löwdin's projections of the states", "program": "our DFT code", "known_error": "In our tests on 61 crystals, our DFT code and VASP agreed within 0.05 eV on a centre and 1 point on a share nine times in ten, but another choice of orbitals often changes a share by 10 to 60% of itself, and typically moves a centre by 0.1 eV, or by 0.3 for an early metal's d and 0.7 for a metal's p."}, "notes": ["Our DFT code projects the states on free atoms' orbitals, made orthogonal by Löwdin's method, and our own script averages over energy, so counts and shares are approximate.", "A shell's centre is the mean energy of the middle 80% of its filled states, over all its element's atoms, and its marks are the means around their 10% and 90% points. Its count includes its share of the bonds, so a formally empty shell has one too.", "Energies are from the valence-band top, and states are counted down to −17 eV. A shell may have gaps between its marks, so its centre is a mean and needn't be a level. Weight in a distant band can pull a mark far out, and the centre too.", "The shares of the highest filled and the lowest empty state are means over any states that are degenerate with them. Those within 0.3 eV can differ, since a flatter band nearby can outweigh that state.", "The rest of the states lies in shells that aren't named, such as most elements' outer s, or in no orbital, as between the atoms. Most metals' empty p shells aren't projected on, so their neighbours' counts and shares take in part of that weight.", "The empty d shell of Sr is projected on for the shares, and not for the counts.", "The d shell of Sr is wide enough to take in part of the neighbours' states, so its weight in the filled states can be too high."], "caution": "The crystal's structure or ground state is in some doubt; see the notes after the results.", "structure": {"cell": {"a": 11.959, "b": 13.621, "c": 3.942}, "sites": [["Sr", "2a", 0, 0, 0], ["Sr", "4g", 0.1192, 0.2356, 0], ["Sr", "4g", 0.123, 0.5721, 0], ["Si", "4h", 0.2227, 0.9022, 0.5], ["P", "4g", 0.1471, 0.8199, 0], ["P", "4h", 0.09, 0.3957, 0.5], ["P", "4h", 0.1779, 0.0648, 0.5]], "relaxed_in": "r²SCAN+rVV10", "starting_structure": "a guess, made by putting other elements into another crystal's structure, and relaxing or resizing it with learned potentials"}, "values": {"filled_shells": {"Si 3p": {"electrons_per_atom": 2.5, "centre_eV": null, "lower_mark_eV": null, "upper_mark_eV": -2.7}, "P 3p": {"electrons_per_atom": 4.4, "centre_eV": -2.08, "lower_mark_eV": -4.5, "upper_mark_eV": -0.7}}, "shares_within_0.3_eV_of_the_valence_band_top_percent": {"P 3p": 86, "Sr 4d": 10, "the rest": 4}, "shares_within_0.3_eV_of_the_conduction_band_bottom_percent": {"Sr 4d": 34, "Si 3p": 20, "P 3p": 15, "the rest": 30}, "shares_of_the_highest_filled_state_percent": {"P 3p": 89, "Sr 4d": 8, "the rest": 3}, "shares_of_the_lowest_empty_state_percent": {"Sr 4d": 40, "Si 3p": 16, "P 3p": 13, "the rest": 31}}, "ground_state": {"method": "r²SCAN+rVV10", "program": "our DFT code", "energy_above_hull_meV_per_atom": 58, "magnetic_order": "none"}, "notes_on_the_results": {"notes": ["Part of Si 3p lies far down, among the s bands, which pull its lower mark down to −10.0 eV, and can pull its centre too, which comes out at −5.22 eV, so neither is given as a value.", "The remaining notes are on the crystal's structure and ground state.", "In r²SCAN+rVV10, a gap as narrow as this crystal's is often half the real one, or less."]}, "run_times": {"this_property": ["Our DFT code, r²SCAN+rVV10 single point with density of states, 2 runs (26 atoms, 72 k-points, 280-point k-mesh for the density of states): 74 to 84 s each on 16 vCPUs (AMD EPYC).", "Of these, the runs added for the analysis of the shells (methods run: r²SCAN+rVV10) used 22 vCPU-minutes.", "Of these, the runs added for the analysis of the band edges (methods run: r²SCAN+rVV10) used 20 vCPU-minutes.", "A calculation may also rest on runs that weren't added for it."]}}